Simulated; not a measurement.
{"property": "local vibrational modes of a defect", "host": "wurtzite GaN", "formula": "GaN", "defect": "P on a site of N paired with an interstitial H", "symbol": "P_N–H_i", "charge": "-1", "space_group_of_the_host": "P6_3mc", "series": ["Local modes of an interstitial H paired with another defect, in wurtzite GaN", "Local modes of P_N–H_i in wurtzite GaN, by charge", "Local modes of P_N–H_i(-1) across hosts"], "method": "Every value is calculated by DFT, and not measured, in the plane-wave PAW program VASP 6.6.1, and is in the meta-GGA r²SCAN unless it's under another method's name. The cell has 72 sites, on the lattice of r²SCAN in our DFT code, with one mean-value k-point, a cutoff of 500 eV and the PAW files Ga_d_GW, H_GW, N_GW_new and P_GW. Its charge has a uniform background, and its forces no correction for that. Each run began with a rough one in PBEsol, from neutral atoms, whose mismatch in charge can set off a BRMIX warning there. The form and spin that it starts from were the lowest at this charge in HSE06, in a search of many sites, shapes and spins in our DFT code, on an earlier build, in which this charge is stable for some Fermi levels. That leaves out states whose carrier spreads into the host's bands. Such a search misses a lower form in about 4% of cases. r²SCAN relaxed that start, and moved the light atom (H#1) by ±0.02 Å along three axes. The other force constants began as the perfect supercell's in r²SCAN, with guessed springs for new bonds. Those that a local mode needs were then calculated, by further moves along it, until at least 95% of it lay along calculated moves. That analysis is by our own code. To compare methods, the screened hybrid HSE06 and the GGAs PBEsol and RPBE were each set to relax the defect in that cell, and to move it there along the highest of those modes, up to three (only the highest of a degenerate set), allowing for a small change in their shape. All keep that one lattice. Each method's own would change its values. There is no dispersion term, spin–orbit coupling, temperature or zero-point expansion of the lattice.", "lab_check": "For modes of H, r²SCAN passed a check against 43 measured lines, mostly stretches, in Si, Ge, III–V and II–VI compounds and oxides. Taking the anharmonic fundamental where one is given, it was 3.3% off on average and 12% at worst, and its changes between defects in one host were 15% off, with the right sign in all 61 that were over 3%. Ten of those stretches have only a harmonic value, which was 5% too high on average. With the same anharmonic shifts, HSE06 was about 4% off (mostly too high), PBEsol 6% (mostly too low) and RPBE 3%. Over both H and heavier atoms, 45 isotope shifts were 4.6% off. Most of the measured lines were read in abstracts, reviews and tables, and no mode in a gap of the host's bands was among them.", "known_error": "In 95 defects in oxides, nitrides and other crystals with wide gaps, a cell of about twice this size changed local modes by 0.5% on average and 2.6% at most, but for one that relaxed otherwise. A 2×2×2 k-mesh changed those of about 120 defects by 0.2% on average and 3% at most. Harder PAW files at 950 eV changed 115 defects' modes by 0.5% on average and 7% at most. Moving every atom changed three defects' by at most 0.2%. A mode near a band's edge can count as local in one cell and not in another, and one can be missed if it's weakly localised, above all in a gap, or if it lies mostly on a displaced neighbour. Under 1,000 cm⁻¹ HSE06's values, which come from its forces, are now and then rough. ", "definitions": "A local mode here lies outside the perfect crystal's phonon bands (over 1% above their top, or in a gap and 2.5% clear of them), and has at least 30% of its kinetic energy on the light atoms and their neighbours. The defect's other atoms may have modes of their own, which are given apart, and only where they were calculated and lie over 2% above the bands. The point group is that of the atoms within about 3 Å of the defect, to 0.05 Å. Modes that it makes degenerate are given as one, at their mean, since the cell's shape and its k-points can split them, and can lower the point group too. Wavenumbers are harmonic unless they're called anharmonic, and are for each element's commonest isotope. Whether a mode shows in infrared absorption or Raman scattering isn't calculated. A light atom's force constants and own wavenumbers are with every other atom held, along its three principal axes, and aren't lines of a spectrum. Its quartiles are those of the wavenumbers among which its kinetic energy along that axis is shared once all atoms move. Inside the host's bands these are rough, since they rest mostly on the perfect crystal's force constants, and are no sharp lines. A small v is a vacancy.", "structure_in_r²SCAN": {"shape": "One P lies on a 4-fold site of N, with 4 Ga at 2.20 to 2.25 Å. One H lies between the sites, with 3 Ga at 1.64 to 1.90 Å. Those two atoms are 3.88 Å apart.", "point_group": "Cs", "atoms_Å": {"H#1": "0.000 0.000 0.000", "Ga#2": "-1.319 -0.767 -0.589", "Ga#3": "-0.037 1.759 -0.695", "Ga#4": "1.511 -0.909 -0.698", "P#5": "-3.161 -1.817 -1.336"}, "largest_force_left_eV/Å": 0.007}, "electrons_in_r²SCAN": {"net_spin_μB": 0, "least_gap_within_one_spin_at_the_k_point_eV": 2.71, "energies_of_other_net_spins_above_it_unrelaxed_eV": {"2 μB": 2.85}}, "top_of_the_host's_phonon_bands_in_r²SCAN": "742 cm⁻¹, from the force constants of a perfect cell of 156 sites. Those lack the long-range field of the longest longitudinal optical waves, which may lie higher, or in a gap. Without that field a gap among the optical bands can also close, and a mode in it then isn't listed.", "local_modes": [{"r²SCAN_wavenumber_cm⁻¹": 1810, "degeneracy": 1, "lies": "144% above the host's phonon bands", "motion": "It mainly stretches Ga#2–H#1.", "shares_of_its_kinetic_energy": {"H#1": 0.98}, "moves_for_a_longest_of_1": {"H#1": "0.83 0.47 0.32"}, "changes_of_bonds_with_those_moves": {"H#1–Ga#2": 1.01, "H#1–Ga#3": -0.3, "H#1–Ga#4": -0.32}, "direction_of_H#1's_move": "71° from the c axis", "isotopes_in_r²SCAN": [{"change": "D in place of H at H#1", "wavenumber_cm⁻¹": 1293, "shift_cm⁻¹": -516.9, "ratio_of_H's_to_D's": 1.4}], "by_method_cm⁻¹": {"r²SCAN": 1810, "HSE06": 1801, "PBEsol": 1728, "RPBE": 1735}, "methods'_range_as_%_of_their_mean": 4.6}, {"r²SCAN_wavenumber_cm⁻¹": 1366, "degeneracy": 1, "lies": "84% above the host's phonon bands", "shares_of_its_kinetic_energy": {"H#1": 0.95}, "moves_for_a_longest_of_1": {"H#1": "0.49 -0.87 0.01"}, "changes_of_bonds_with_those_moves": {"H#1–Ga#3": 0.83, "H#1–Ga#4": -0.8}, "direction_of_H#1's_move": "89° from the c axis", "isotopes_in_r²SCAN": [{"change": "D in place of H at H#1", "wavenumber_cm⁻¹": 996, "shift_cm⁻¹": -370.2, "ratio_of_H's_to_D's": 1.372}], "by_method_cm⁻¹": {"r²SCAN": 1366, "HSE06": 1375, "PBEsol": 1312, "RPBE": 1335}, "methods'_range_as_%_of_their_mean": 4.7}, {"r²SCAN_wavenumber_cm⁻¹": 1222, "degeneracy": 1, "lies": "65% above the host's phonon bands", "shares_of_its_kinetic_energy": {"H#1": 0.94}, "moves_for_a_longest_of_1": {"H#1": "-0.28 -0.14 0.95"}, "changes_of_bonds_with_those_moves": {"H#1–Ga#3": 0.48, "H#1–Ga#4": 0.51}, "direction_of_H#1's_move": "18° from the c axis", "isotopes_in_r²SCAN": [{"change": "D in place of H at H#1", "wavenumber_cm⁻¹": 903, "shift_cm⁻¹": -318.9, "ratio_of_H's_to_D's": 1.353}], "by_method_cm⁻¹": {"r²SCAN": 1222, "HSE06": 1222, "PBEsol": 1162, "RPBE": 1183}, "methods'_range_as_%_of_their_mean": 5.0}], "light_atoms_in_r²SCAN": [{"atom": "H#1", "neighbours_Å": {"Ga#2": 1.635, "Ga#3": 1.891, "Ga#4": 1.896}, "principal_axes": [{"axis": "-0.82 -0.47 -0.32", "force_constant_eV/Å²": 11.9, "own_wavenumber_cm⁻¹": 1795, "quartiles_cm⁻¹": [1810, 1810, 1810]}, {"axis": "-0.49 0.87 -0.01", "force_constant_eV/Å²": 6.64, "own_wavenumber_cm⁻¹": 1338, "quartiles_cm⁻¹": [1370, 1370, 1370]}, {"axis": "-0.29 -0.14 0.95", "force_constant_eV/Å²": 5.26, "own_wavenumber_cm⁻¹": 1191, "quartiles_cm⁻¹": [1220, 1220, 1220]}], "harmonic_zero_point_energy_saved_by_D_meV": 78}], "bonds_by_method_Å": {"H#1–Ga#2": {"r²SCAN": 1.635, "HSE06": 1.639, "PBEsol": 1.648, "RPBE": 1.649}}, "host_crystal": {"primitive_cell_Å": ["3.1839 0.0000 0.0000", "-1.5920 2.7574 0.0000", "0.0000 0.0000 5.1846"], "supercell_matrices": {"72 sites": [[-2, 1, 1], [2, -1, 1], [3, 3, 1]]}}, "run_times": ["r²SCAN relaxation, force constants and local modes, in VASP, in the small cell (73 atoms): 1,960 s on 16 vCPUs (AMD EPYC).", "HSE06 relaxation and displacements, in VASP, in the small cell (73 atoms): 2,561 s on 32 vCPUs (Intel Xeon).", "PBEsol relaxation and displacements, in VASP, in the small cell (73 atoms): 576 s on 16 vCPUs (AMD EPYC).", "RPBE relaxation and displacements, in VASP, in the small cell (73 atoms): 563 s on 16 vCPUs (AMD EPYC).", "r²SCAN single point at another spin, in VASP, in the small cell (73 atoms): 231 s on 16 vCPUs (Intel Xeon)."]}